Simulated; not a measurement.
{"property": "how strain changes a point defect's energies", "host": "silicon", "formula": "Si", "defect": "B on a site of Si paired with Pt on a site of Si", "symbol": "B_Si–Pt_Si", "method": "Plane-wave PAW DFT, in a supercell of 256 sites with one k-point away from Γ, Gaussian smearing of 0.01 eV and no symmetry, at 0 K and without vibrations, dispersion or spin–orbit coupling. Each charge starts from its own lowest site, structure and spin, which a search of many sites, rebonded shapes and random moves had found in r²SCAN and HSE06, without strain and with an older build. HSE06 relaxed the atoms to 0.005 eV/Å without strain, and to 0.01 at each strain of the series. DD-r²SCAN and r²SCAN each moved the atoms again, without strain. Each method has its own lattice and elastic constants, and its cutoff's middle is 390 eV in HSE06, 570 eV in DD-r²SCAN and 570 eV in r²SCAN. DD-r²SCAN is a dielectric-dependent global hybrid on r²SCAN, whose 8.5% of exact exchange is the inverse of r²SCAN's optical permittivity. G₀W₀ gives only the slope of the host's gap, on r²SCAN's orbitals and lattice and among 6×6×6 k-points, and warned that its gap or screening isn't converged. Each relaxed cell was searched for lower electronic states, with an open shell's net spin held. A strained one starts from the unstrained structure and magnetic order, so another form may come lower under strain. Dipoles come from the stress less the perfect supercell's, averaged over the defect's own symmetry. Charged formation energies have Kumagai and Oba's correction, with r²SCAN's static permittivity and its slope in the strain. Their dipoles take the band edge's own slope, in place of the program's estimated offset.", "known_error": "Against measurements, and as a share of their mean size, HSE06 missed the volumes of 12 dopants in Si, Ge, GaAs and diamond by 20% on average, the pressure shifts of 16 levels in Si, Ge, GaAs and InP by 19%, and the traceless dipoles of 6 defects in Si and diamond by 26%, with every clear sign right. Most of those levels' shifts are largely the band's own. No other host was checked, and so no oxide or nitride.", "definitions": "Strain and stress are positive in tension. The conventional cell's a lies along x and its b in the plane of x and y, and tensors are listed as xx, yy, zz, yz, xz and xy. The elastic dipole is minus the formation energy's slope in the strain, with the atoms' chemical potentials fixed. The relaxation volume is that energy's slope in the pressure, where 1 Å³ is 6.24 meV/GPa. It's the crystal's change of volume at a fixed number of sites. An atom's listed neighbours are only its nearest, and may leave out bonds that are over about a tenth longer. A charged defect's values depend on where its electrons go, and have the Fermi level tied to the valence band's top unless they name the conduction band. Where a strain splits either edge, dipoles and slopes take its mean, while the series takes the highest valence state and the lowest conduction one. Under biaxial strain the crystal is a film on the named plane with a free face, and under uniaxial stress a bar along the named direction with free sides, both by linear elasticity. Slopes are for the printed orientation under each equivalent plane or direction. The series takes at each sign the one that lowers the energy most, as if the defect could turn. Each charge is oriented and turned by itself, so the difference of two charges' printed slopes needn't be a level's.", "notes": ["At a biaxial strain of -1% in HSE06, the charge -1 may have changed its form, as an atom moved 0.21 Å and its energy is 46 meV lower than the stresses account for."], "host_crystal": {"space_group": "Fd-3m", "a_b_c_Å": {"HSE06": [5.439, 5.439, 5.439], "DD-r²SCAN": [5.438, 5.438, 5.438], "r²SCAN": [5.444, 5.444, 5.444]}, "volume_per_atom_Å3": {"HSE06": 20.11, "DD-r²SCAN": 20.1, "r²SCAN": 20.17}, "bulk_modulus_GPa": {"HSE06": 98, "DD-r²SCAN": 99, "r²SCAN": 97}, "elastic_constants_in_HSE06_GPa": {"C11": 169, "C12": 63, "C44": 81}, "band_gap_eV": {"HSE06": 1.14, "DD-r²SCAN": 1.13, "r²SCAN": 0.77}, "gap_under_pressure_meV_per_GPa": {"HSE06": -17.8, "DD-r²SCAN": -17.0, "r²SCAN": -17.7, "G₀W₀": -15.4}, "dipole_to_add_per_unit_charge_for_the_conduction_band_in_HSE06_eV": [-1.7, -1.7, -1.7, 0.0, 0.0, 0.0]}, "states": [{"charge": 1, "net_spin_μB": 0, "structure_in_HSE06": {"point_group_within_0.04_Å": "3m", "in_words": "One Pt has 1 B at 2.18 Å and 3 Si at 2.39 Å, and lies 0.37 Å from a site of Si, which in the perfect crystal has 4 neighbours at a mean 2.35 Å. One B has 3 Si at 2.08 Å and 1 Pt at 2.18 Å, and lies 0.19 Å from a site of Si, which in the perfect crystal has 4 neighbours at a mean 2.35 Å.", "nearest_atoms_Å": ["B -0.63 0.63 0.63", "Pt 0.63 -0.63 -0.63", "Si 0.73 1.74 1.74", "Si -1.74 1.74 -0.73", "Si -1.74 -0.73 1.74", "Si -0.47 -2.13 -2.13", "Si 2.13 0.47 -2.13", "Si 2.13 -2.13 0.47"]}, "Bader_charges_and_volumes_in_HSE06": "Pt -1.32 e and 28.3 Å³; B -1.24 e and 16.4 Å³", "elastic_dipole_eV": {"HSE06": [-11.8, -11.8, -11.8, 0.2, -0.2, -0.2], "DD-r²SCAN": [-11.7, -11.7, -11.7, 0.1, -0.1, -0.1], "r²SCAN": [-11.5, -11.5, -11.5, 0.1, -0.1, -0.1]}, "relaxation_volume_Å3": {"HSE06": -19.2, "DD-r²SCAN": -19.0, "r²SCAN": -19.0}, "relaxation_volume_with_the_Fermi_level_at_the_conduction_band_Å3": {"HSE06": -22.1, "DD-r²SCAN": -21.7, "r²SCAN": -21.8}, "slopes_of_the_formation_energy": {"meV_per_%_of_biaxial_strain": {"(0 0 1), (0 1 0), (1 0 0)": {"HSE06": 148, "DD-r²SCAN": 148, "r²SCAN": 145}}, "meV_per_%_of_strain_under_uniaxial_stress": {"[1 1 0], [1 0 1], [0 1 -1]": {"HSE06": 71, "DD-r²SCAN": 71, "r²SCAN": 69}, "[1 -1 0], [1 0 -1], [0 1 1]": {"HSE06": 67, "DD-r²SCAN": 68, "r²SCAN": 67}}}}, {"charge": 0, "net_spin_μB": 1, "structure_in_HSE06": {"point_group_within_0.04_Å": "3m", "in_words": "One B has 3 Si at 2.06 Å and 1 Pt at 2.15 Å, and lies 0.22 Å from a site of Si, which in the perfect crystal has 4 neighbours at a mean 2.35 Å. One Pt has 1 B at 2.15 Å and 3 Si at 2.38 Å, and lies 0.42 Å from a site of Si, which in the perfect crystal has 4 neighbours at a mean 2.35 Å. The largest moments, in μB, are 0.19 on B and 0.18 on Pt.", "nearest_atoms_Å": ["B -0.62 0.62 0.62", "Pt 0.62 -0.62 -0.62", "Si -1.73 -0.72 1.73", "Si -1.73 1.73 -0.72", "Si 0.72 1.73 1.73", "Si 2.15 0.38 -2.15", "Si 2.15 -2.15 0.38", "Si -0.38 -2.15 -2.15"]}, "Bader_charges_and_volumes_in_HSE06": "B -1.32 e and 16.3 Å³; Pt -1.41 e and 28.3 Å³", "elastic_dipole_eV": {"HSE06": [-12.6, -12.6, -12.6, 2.6, -2.6, -2.6], "DD-r²SCAN": [-12.5, -12.5, -12.5, 2.5, -2.5, -2.5], "r²SCAN": [-12.2, -12.2, -12.2, 2.5, -2.5, -2.5]}, "relaxation_volume_Å3": {"HSE06": -20.6, "DD-r²SCAN": -20.2, "r²SCAN": -20.2}, "slopes_of_the_formation_energy": {"meV_per_%_of_biaxial_strain": {"(0 0 1), (0 1 0), (1 0 0)": {"HSE06": 158, "DD-r²SCAN": 158, "r²SCAN": 155}}, "meV_per_%_of_strain_under_uniaxial_stress": {"[1 1 0], [1 0 1], [0 1 -1]": {"HSE06": 102, "DD-r²SCAN": 101, "r²SCAN": 99}, "[1 -1 0], [1 0 -1], [0 1 1]": {"HSE06": 46, "DD-r²SCAN": 47, "r²SCAN": 46}}}}, {"charge": -1, "net_spin_μB": 0, "structure_in_HSE06": {"point_group_within_0.04_Å": "3m", "in_words": "One Pt has 1 B at 2.12 Å and 3 Si at 2.36 Å, and lies 0.46 Å from a site of Si, which in the perfect crystal has 4 neighbours at a mean 2.35 Å. One B has 3 Si at 2.04 Å and 1 Pt at 2.12 Å, and lies 0.22 Å from a site of Si, which in the perfect crystal has 4 neighbours at a mean 2.35 Å.", "nearest_atoms_Å": ["B -0.61 0.61 0.61", "Pt 0.61 -0.61 -0.61", "Si 0.69 1.73 1.73", "Si -1.73 1.73 -0.68", "Si -1.73 -0.69 1.73", "Si -0.30 -2.15 -2.15", "Si 2.15 0.30 -2.15", "Si 2.15 -2.15 0.30"]}, "Bader_charges_and_volumes_in_HSE06": "Pt -1.51 e and 28.3 Å³; B -1.38 e and 16.0 Å³", "elastic_dipole_eV": {"HSE06": [-13.5, -13.5, -13.5, 4.9, -4.9, -4.9], "DD-r²SCAN": [-13.3, -13.3, -13.3, 4.8, -4.8, -4.8], "r²SCAN": [-13.0, -13.0, -13.0, 4.7, -4.7, -4.7]}, "relaxation_volume_Å3": {"HSE06": -22.0, "DD-r²SCAN": -21.6, "r²SCAN": -21.5}, "relaxation_volume_with_the_Fermi_level_at_the_conduction_band_Å3": {"HSE06": -19.2, "DD-r²SCAN": -18.9, "r²SCAN": -18.7}, "slopes_of_the_formation_energy": {"meV_per_%_of_biaxial_strain": {"(0 0 1), (0 1 0), (1 0 0)": {"HSE06": 169, "DD-r²SCAN": 169, "r²SCAN": 165}}, "meV_per_%_of_strain_under_uniaxial_stress": {"[1 1 0], [1 0 1], [0 1 -1]": {"HSE06": 131, "DD-r²SCAN": 130, "r²SCAN": 127}, "[1 -1 0], [1 0 -1], [0 1 1]": {"HSE06": 27, "DD-r²SCAN": 28, "r²SCAN": 27}}}}], "levels": [{"transition": "(+1/0)", "above_the_valence_band_eV": {"HSE06": 0.29, "DD-r²SCAN": 0.28, "r²SCAN": 0.17}, "growth_of_its_distance_from_the_valence_band_meV_per_GPa": {"HSE06": -9, "DD-r²SCAN": -8, "r²SCAN": -8}, "growth_of_its_distance_from_the_conduction_band_meV_per_GPa": {"HSE06": -9, "DD-r²SCAN": -9, "r²SCAN": -10}}, {"transition": "(0/-1)", "above_the_valence_band_eV": {"HSE06": 0.72, "DD-r²SCAN": 0.73, "r²SCAN": 0.57}, "growth_of_its_distance_from_the_valence_band_meV_per_GPa": {"HSE06": -9, "DD-r²SCAN": -8, "r²SCAN": -8}, "growth_of_its_distance_from_the_conduction_band_meV_per_GPa": {"HSE06": -9, "DD-r²SCAN": -9, "r²SCAN": -9}}], "agreement_of_the_methods": "Each of the defect's volumes and slopes has 3 methods. Of the 18 that aren't close to zero, they agree on every sign, and their range is a median 3% of the largest size. They agree on the order of the charges' volumes.", "series_in_HSE06": {"hydrostatic_pressure": {"volume_change_%": [-1.5, 0.0, 1.5], "pressure_GPa": [1.52, 0.0, -1.42], "band_gap_eV": [1.109, 1.136, 1.162], "charge_+1": {"change_in_formation_energy_meV": [-180, 0, 172], "the_same_at_the_conduction_band_meV": [-207, 0, 198], "mean_distance_from_Pt_to_its_1_nearest_B_Å": [2.162, 2.176, 2.189], "mean_distance_from_B_to_its_3_nearest_Si_Å": [2.064, 2.078, 2.091]}, "charge_0": {"change_in_formation_energy_meV": [-193, 0, 185], "mean_distance_from_B_to_its_3_nearest_Si_Å": [2.049, 2.063, 2.075], "mean_distance_from_Pt_to_its_1_nearest_B_Å": [2.141, 2.153, 2.164]}, "charge_-1": {"change_in_formation_energy_meV": [-207, 0, 198], "mean_distance_from_Pt_to_its_1_nearest_B_Å": [2.107, 2.116, 2.126], "mean_distance_from_B_to_its_3_nearest_Si_Å": [2.028, 2.04, 2.052]}, "(+1/0)_above_the_valence_band_eV": [0.274, 0.287, 0.3], "(0/-1)_above_the_valence_band_eV": [0.707, 0.721, 0.734]}, "biaxial_strain_on_(0 0 1)_unless_another_is_named": {"strain_%": [-2.0, -1.0, 0.0, 1.0, 2.0], "stress_GPa": [-3.92, -1.9, 0.0, 1.8, 3.49], "volume_change_per_unit_strain": 1.26, "band_gap_eV": [0.89, 1.015, 1.136, 0.965, 0.799], "rise_of_the_valence_top_beyond_its_mean_slope_meV": [97, 46, 0, 86, 169], "what_spin–orbit_coupling_would_add_to_that_rise_meV": [0, 0, 0, -14, -16], "charge_+1": {"change_in_formation_energy_meV": [-237, -111, 0, 225, 430], "the_same_at_the_conduction_band_meV": [-483, -232, 0, 54, 93], "mean_distance_from_Pt_to_its_1_nearest_B_Å": [2.155, 2.164, 2.176, 2.187, 2.197], "mean_distance_from_B_to_its_3_nearest_Si_Å": [2.054, 2.066, 2.078, 2.089, 2.099]}, "charge_0": {"change_in_formation_energy_meV": [-414, -184, 0, 139, 250], "mean_distance_from_B_to_its_3_nearest_Si_Å": [2.049, 2.055, 2.063, 2.075, 2.09], "mean_distance_from_Pt_to_its_1_nearest_B_Å": [2.129, 2.14, 2.153, 2.159, 2.164]}, "charge_-1": {"change_in_formation_energy_meV": [-721, -334, 0, 37, 45], "mean_distance_from_Pt_to_its_1_nearest_B_Å": [2.086, 2.095, 2.116, 2.114, 2.113], "mean_distance_from_B_to_its_3_nearest_Si_Å": [2.058, 2.06, 2.04, 2.063, 2.082]}, "(+1/0)_above_the_valence_band_eV": [0.11, 0.214, 0.287, 0.201, 0.107], "(0/-1)_above_the_valence_band_eV": [0.414, 0.571, 0.721, 0.619, 0.515]}, "uniaxial_stress_along_[1 1 0]_unless_another_is_named": {"strain_%": [-1.0, 0.0, 1.0], "stress_GPa": [-1.76, 0.0, 1.7], "volume_change_per_unit_strain": 0.59, "band_gap_eV": [1.027, 1.136, 1.048], "rise_of_the_valence_top_beyond_its_mean_slope_meV": [74, 0, 40], "what_spin–orbit_coupling_would_add_to_that_rise_meV": [-13, 0, -5], "charge_+1": {"direction": ["[1 1 0]", null, "[1 -1 0]"], "change_in_formation_energy_meV": [0, 0, 102], "the_same_at_the_conduction_band_meV": [-109, 0, 14], "mean_distance_from_Pt_to_its_1_nearest_B_Å": [2.18, 2.176, 2.191], "mean_distance_from_B_to_its_3_nearest_Si_Å": [2.07, 2.078, 2.08]}, "charge_0": {"direction": ["[1 1 0]", null, "[1 -1 0]"], "change_in_formation_energy_meV": [-105, 0, 36], "mean_distance_from_B_to_its_3_nearest_Si_Å": [2.055, 2.063, 2.067], "mean_distance_from_Pt_to_its_1_nearest_B_Å": [2.154, 2.153, 2.162]}, "charge_-1": {"direction": ["[1 1 0]", null, "[1 -1 0]"], "change_in_formation_energy_meV": [-218, 0, -42], "mean_distance_from_Pt_to_its_1_nearest_B_Å": [2.107, 2.116, 2.117], "mean_distance_from_B_to_its_3_nearest_Si_Å": [2.05, 2.04, 2.053]}, "(+1/0)_above_the_valence_band_eV": [0.182, 0.287, 0.221], "(0/-1)_above_the_valence_band_eV": [0.609, 0.721, 0.644]}}, "run_times": ["HSE06 relaxation and search for lower states of the perfect supercell, in the DFT code (256 atoms): 30 s on one H200.", "HSE06 relaxation and search for lower states, in the DFT code, 4 runs (256 atoms): 43 to 66 s each on one H100.", "HSE06 relaxations and searches for lower states under strain of the perfect supercell, in the DFT code, 2 runs (256 atoms): 59 to 105 s each on one H100.", "HSE06 relaxations and searches for lower states under strain of the perfect supercell, in the DFT code, 2 runs (256 atoms): 61 to 65 s each on one H200.", "HSE06 relaxations and searches for lower states under strain, in the DFT code, 3 runs (256 atoms): 287 to 359 s each on one H100.", "DD-r²SCAN relaxation and search for lower states of the perfect supercell, in the DFT code (256 atoms): 62 s on one H200.", "DD-r²SCAN relaxation and search for lower states, in the DFT code, 3 runs (256 atoms): 77 to 87 s each on one H100.", "r²SCAN relaxation and search for lower states of the perfect supercell, in the DFT code (256 atoms): 229 s on 16 vCPUs (AMD EPYC).", "r²SCAN relaxation and search for lower states, in the DFT code, 3 runs (256 atoms): 854 to 1,196 s each on 16 vCPUs (AMD EPYC 9755, Intel Xeon)."]}